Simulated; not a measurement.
{"property": "local vibrational modes of a defect", "host": "crystalline InGaZnO₄, with Ga and Zn ordered in rows", "formula": "InGaZnO4", "defect": "Al on a site of Ga paired with an interstitial O", "symbol": "Al_Ga–O_i", "charge": "-2", "space_group_of_the_host": "P2/m", "series": ["Local modes of Al on a site of Ga paired with another defect, in crystalline InGaZnO₄, with Ga and Zn ordered in rows", "Local modes of Al_Ga–O_i in crystalline InGaZnO₄, with Ga and Zn ordered in rows, by charge", "Local modes of Al_Ga–O_i(-2) across hosts"], "method": "Every value is calculated by DFT, and not measured, in the plane-wave PAW program VASP 6.6.1, and is in the meta-GGA r²SCAN unless it's under another method's name. The cell has 84 sites, on the lattice of r²SCAN in our DFT code, with one mean-value k-point, a cutoff of 500 eV and the PAW files Al, Ga_d_GW, In_d, O_GW_new and Zn_GW. Its charge has a uniform background, and its forces no correction for that. Each run began with a rough one in PBEsol, from neutral atoms, whose mismatch in charge can set off a BRMIX warning there. The form and spin that it starts from were the lowest at this charge in HSE06, in a search of many sites, shapes and spins in our DFT code, on an earlier build, in which this charge is stable for some Fermi levels. That leaves out states whose carrier spreads into the host's bands. Such a search misses a lower form in about 4% of cases. r²SCAN relaxed that start, and moved each light atom (Al#2 and O#1) by ±0.02 Å along three axes. The other force constants began as the perfect supercell's in r²SCAN, with guessed springs for new bonds. Those that a local mode needs were then calculated, by further moves along it, until at least 95% of it lay along calculated moves. That analysis is by our own code. To compare methods, the screened hybrid HSE06 and the GGAs PBEsol and RPBE were each set to relax the defect in that cell, and to move it there along the highest of those modes, up to three (only the highest of a degenerate set), allowing for a small change in their shape. All keep that one lattice. Each method's own would change its values. There is no dispersion term, spin–orbit coupling, temperature or zero-point expansion of the lattice.", "lab_check": "For modes of heavier atoms, r²SCAN passed a check against 45 measured lines in semiconductors, with none in an oxide. It found no mode for one. Its harmonic values of the rest were 2.0% off on average and 9% at worst, and its changes between defects in one host were 8% off, with the right sign in 269 of the 270 that were over 3%. HSE06 was about 2% off, and PBEsol and RPBE 3 to 4% too low. Over both H and heavier atoms, 45 isotope shifts were 4.6% off. Most of the measured lines were read in abstracts, reviews and tables, and no mode in a gap of the host's bands was among them.", "known_error": "In 95 defects in oxides, nitrides and other crystals with wide gaps, a cell of about twice this size changed local modes by 0.5% on average and 2.6% at most, but for one that relaxed otherwise. A 2×2×2 k-mesh changed those of about 120 defects by 0.2% on average and 3% at most. Harder PAW files at 950 eV changed 115 defects' modes by 0.5% on average and 7% at most. Moving every atom changed three defects' by at most 0.2%. A mode near a band's edge can count as local in one cell and not in another, and one can be missed if it's weakly localised, above all in a gap, or if it lies mostly on a displaced neighbour. Under 1,000 cm⁻¹ HSE06's values, which come from its forces, are now and then rough. ", "definitions": "A local mode here lies outside the perfect crystal's phonon bands (over 1% above their top, or in a gap and 2.5% clear of them), and has at least 30% of its kinetic energy on the light atoms and their neighbours. The defect's other atoms may have modes of their own, which are given apart, and only where they were calculated and lie over 2% above the bands. The point group is that of the atoms within about 3 Å of the defect, to 0.05 Å. Modes that it makes degenerate are given as one, at their mean, since the cell's shape and its k-points can split them, and can lower the point group too. Wavenumbers are harmonic unless they're called anharmonic, and are for each element's commonest isotope. Whether a mode shows in infrared absorption or Raman scattering isn't calculated. A light atom's force constants and own wavenumbers are with every other atom held, along its three principal axes, and aren't lines of a spectrum. Its quartiles are those of the wavenumbers among which its kinetic energy along that axis is shared once all atoms move. Inside the host's bands these are rough, since they rest mostly on the perfect crystal's force constants, and are no sharp lines. A small v is a vacancy.", "notes": ["In the search this charge was not stable in r²SCAN, so it may not occur in equilibrium.", "In the search r²SCAN preferred a somewhat different structure, so in r²SCAN this one may be metastable."], "structure_in_r²SCAN": {"shape": "One O lies between the sites, with 1 Ga at 1.87 Å, 3 Zn at 1.97 to 2.36 Å and 1 O at 2.43 Å. One Al lies on a 5-fold site of Ga, with 5 O at 1.75 to 2.08 Å. Those two atoms are 3.78 Å apart. Of the host's other atoms, these have drawn together: In–O from 3.38 to 2.33 Å and In–O from 3.27 to 2.30 Å.", "point_group": "C1", "atoms_Å": {"O#1": "0.000 0.000 0.000", "Al#2": "3.072 -1.860 1.188", "O#3": "1.619 -0.953 1.551", "O#4": "4.560 -0.916 0.799", "O#5": "2.980 -3.658 0.919", "O#6": "3.296 -1.964 3.023", "Ga#7": "1.131 0.941 1.149", "Zn#8": "1.129 -0.796 -1.407", "Zn#9": "-0.335 -1.698 1.126", "O#10": "2.847 -1.720 -0.876", "O#11": "1.406 1.206 -1.804"}, "largest_force_left_eV/Å": 0.006}, "electrons_in_r²SCAN": {"net_spin_μB": 0, "least_gap_within_one_spin_at_the_k_point_eV": 2.35, "energies_of_other_net_spins_above_it_unrelaxed_eV": {"2 μB": 2.63}}, "top_of_the_host's_phonon_bands_in_r²SCAN": "697 cm⁻¹, from the force constants of a perfect cell of 168 sites. Those lack the long-range field of the longest longitudinal optical waves, which may lie higher, or in a gap. Without that field a gap among the optical bands can also close, and a mode in it then isn't listed.", "local_modes": [{"r²SCAN_wavenumber_cm⁻¹": 827, "degeneracy": 1, "lies": "19% above the host's phonon bands", "shares_of_its_kinetic_energy": {"O#3": 0.62, "Al#2": 0.21, "O#1": 0.05, "O#6": 0.05}, "moves_for_a_longest_of_1": {"O#1": "0.15 0.03 0.25", "Al#2": "0.36 -0.22 -0.13", "O#3": "-0.81 0.58 -0.04", "O#4": "-0.06 -0.01 0.00", "O#6": "0.11 -0.05 0.26"}, "changes_of_bonds_with_those_moves": {"Al#2–O#3": 1.41, "Al#2–O#4": -0.27, "Al#2–O#5": -0.24, "Al#2–O#6": 0.35, "O#1–Ga#7": -0.27, "O#1–Zn#8": 0.12}, "isotopes_in_r²SCAN": [{"change": "¹⁸O in place of ¹⁶O at O#1", "wavenumber_cm⁻¹": 825, "shift_cm⁻¹": -2.1}, {"change": "¹⁸O in place of ¹⁶O at O#3", "wavenumber_cm⁻¹": 800, "shift_cm⁻¹": -27.2}], "by_method_cm⁻¹": {"r²SCAN": 827, "HSE06": 826, "PBEsol": 795, "RPBE": 811}, "methods'_range_as_%_of_their_mean": 3.9}, {"r²SCAN_wavenumber_cm⁻¹": 715, "degeneracy": 1, "lies": "3% above the host's phonon bands, but so near them that the longest longitudinal optical waves, which the cell lacks, may reach it", "shares_of_its_kinetic_energy": {"O#4": 0.28, "Al#2": 0.22, "O#5": 0.1}, "moves_for_a_longest_of_1": {"O#1": "-0.04 0.03 0.03", "Al#2": "-0.43 -0.53 0.04", "O#3": "-0.01 0.07 -0.03", "O#4": "0.86 0.50 -0.14", "O#5": "-0.04 0.58 0.04", "O#6": "0.09 0.03 0.14", "O#10": "0.02 0.05 -0.07", "O#11": "-0.06 -0.03 0.00"}, "changes_of_bonds_with_those_moves": {"Al#2–O#4": 1.64, "Al#2–O#5": -1.12, "Al#2–O#6": 0.12, "Al#2–O#10": 0.11}, "isotopes_in_r²SCAN": [{"change": "¹⁸O in place of ¹⁶O at O#4", "wavenumber_cm⁻¹": 709, "shift_cm⁻¹": -6.2}], "by_method_cm⁻¹": {"r²SCAN": 715, "HSE06": 716, "PBEsol": 689, "RPBE": 710}, "methods'_range_as_%_of_their_mean": 3.8}, {"r²SCAN_wavenumber_cm⁻¹": 705, "degeneracy": 1, "lies": "1% above the host's phonon bands, but so near them that the longest longitudinal optical waves, which the cell lacks, may reach it", "shares_of_its_kinetic_energy": {"O#6": 0.37, "O#5": 0.22, "Al#2": 0.1, "O#4": 0.07}, "moves_for_a_longest_of_1": {"O#1": "-0.12 0.03 0.02", "Al#2": "-0.29 0.26 -0.09", "O#3": "-0.04 0.02 -0.13", "O#4": "0.42 0.14 -0.07", "O#5": "0.25 -0.73 -0.08", "O#6": "0.35 -0.17 0.92", "O#10": "0.01 0.00 -0.16"}, "changes_of_bonds_with_those_moves": {"Al#2–O#3": -0.34, "Al#2–O#4": 0.52, "Al#2–O#5": 0.95, "Al#2–O#6": 1.11}, "by_method_cm⁻¹": {"r²SCAN": 705, "HSE06": 707, "PBEsol": 679, "RPBE": 698}, "methods'_range_as_%_of_their_mean": 3.9}], "modes_above_the_bands_on_the_defect's_other_atoms": [{"r²SCAN_wavenumber_cm⁻¹": 777, "atom_with_the_largest_share": "O (48%), 2.4 Å from the nearest light atom, with Ga at 1.82 Å, Ga at 1.98 Å, Zn at 2.02 Å and Zn at 2.25 Å"}, {"r²SCAN_wavenumber_cm⁻¹": 769, "atom_with_the_largest_share": "O (40%), 2.5 Å from the nearest light atom, with Ga at 1.83 Å, Ga at 1.87 Å and Zn at 2.09 Å"}, {"r²SCAN_wavenumber_cm⁻¹": 746, "atom_with_the_largest_share": "O (68%), 2.6 Å from the nearest light atom, with Ga at 1.81 Å, Zn at 1.99 Å, Zn at 2.06 Å and In at 2.33 Å"}, {"r²SCAN_wavenumber_cm⁻¹": 728, "atom_with_the_largest_share": "O (56%), 2.6 Å from the nearest light atom, with Ga at 1.83 Å, Zn at 2.02 Å, Zn at 2.05 Å and Ga at 2.06 Å"}], "light_atoms_in_r²SCAN": [{"atom": "Al#2", "neighbours_Å": {"O#3": 1.751, "O#4": 1.804, "O#5": 1.821, "O#6": 1.852, "O#10": 2.08}, "principal_axes": [{"axis": "-0.86 0.42 0.29", "force_constant_eV/Å²": 30.9, "own_wavenumber_cm⁻¹": 558, "quartiles_cm⁻¹": [350, 490, 700]}, {"axis": "-0.43 -0.90 0.04", "force_constant_eV/Å²": 25.5, "own_wavenumber_cm⁻¹": 507, "quartiles_cm⁻¹": [330, 430, 660]}, {"axis": "0.28 -0.09 0.96", "force_constant_eV/Å²": 13.5, "own_wavenumber_cm⁻¹": 369, "quartiles_cm⁻¹": [250, 330, 410]}]}, {"atom": "O#1", "neighbours_Å": {"Ga#7": 1.867, "Zn#8": 1.972, "Zn#9": 2.065}, "principal_axes": [{"axis": "-0.47 -0.60 -0.65", "force_constant_eV/Å²": 21.2, "own_wavenumber_cm⁻¹": 601, "quartiles_cm⁻¹": [530, 600, 660]}, {"axis": "-0.84 0.53 0.12", "force_constant_eV/Å²": 12.4, "own_wavenumber_cm⁻¹": 460, "quartiles_cm⁻¹": [370, 430, 540]}, {"axis": "-0.27 -0.60 0.75", "force_constant_eV/Å²": 10.3, "own_wavenumber_cm⁻¹": 419, "quartiles_cm⁻¹": [230, 430, 480]}]}], "bonds_by_method_Å": {"mean from Al#2 to O#3, O#4 and O#5": {"r²SCAN": 1.792, "HSE06": 1.792, "PBEsol": 1.803, "RPBE": 1.794}, "O#1–Ga#7": {"r²SCAN": 1.867, "HSE06": 1.855, "PBEsol": 1.869, "RPBE": 1.879}}, "host_crystal": {"primitive_cell_Å": ["6.6346 0.0248 0.0275", "-1.6479 2.8543 0.0000", "1.6985 0.9806 8.6074"], "supercell_matrices": {"84 sites": [[1, 2, -1], [0, -2, -1], [-1, 2, 0]]}}, "run_times": ["r²SCAN relaxation, force constants and local modes, in VASP, in the small cell, begun again by direct minimisation as density mixing had failed (85 atoms): 30,264 s on 16 vCPUs (AMD EPYC).", "HSE06 relaxation and displacements, in VASP, in the small cell (85 atoms): 5,329 s on 32 vCPUs (AMD EPYC).", "PBEsol relaxation and displacements, in VASP, in the small cell (85 atoms): 1,368 s on 16 vCPUs (AMD EPYC).", "RPBE relaxation and displacements, in VASP, in the small cell (85 atoms): 1,626 s on 16 vCPUs (Intel Xeon).", "r²SCAN single point at another spin, in VASP, in the small cell (85 atoms): 306 s on 16 vCPUs (Intel Xeon)."]}